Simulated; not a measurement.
{"formula": "NbRhTe4", "space_group": "Pmn2_1", "property": "orbital make-up of the electronic states", "method": {"name": "r²SCAN+rVV10, with Löwdin's projections of the states", "program": "our DFT code", "known_error": "In our tests on 61 crystals, our DFT code and VASP agreed within 0.05 eV on a centre and 1 point on a share nine times in ten, but another choice of orbitals often changes a share by 10 to 60% of itself, and typically moves a centre by 0.1 eV, or by 0.3 for an early metal's d and 0.7 for a metal's p."}, "notes": ["Our DFT code projects the states on free atoms' orbitals, made orthogonal by Löwdin's method, and our own script averages over energy, so counts and shares are approximate.", "A shell's centre is the mean energy of the middle 80% of its filled states, over all its element's atoms, and its marks are the means around their 10% and 90% points. Its count includes its share of the bonds, so a formally empty shell has one too.", "Energies are from the Fermi level, and states are counted down to −12 eV, or −17 for Nb 4d, Te 5s and Te 5p. A shell may have gaps between its marks, so its centre is a mean and needn't be a level. Weight in a distant band can pull a mark far out, and the centre too.", "Densities of states are of both spins, and are converged to about 5%, except beside narrow peaks and in dips. Those at the Fermi level are averaged over about 0.1 eV, so beside a steep edge they take in its tail.", "The rest of the states lies in shells that aren't named, such as most elements' outer s, or in no orbital, as between the atoms. Most metals' empty p shells aren't projected on, so their neighbours' counts and shares take in part of that weight.", "These states are calculated without spin–orbit coupling, which would split Te 5p."], "structure": {"cell": {"a": 3.77, "b": 12.719, "c": 13.228}, "sites": [["Rh", "2a", 0, 0.034, 0], ["Rh", "2a", 0, 0.2513, 0.4927], ["Nb", "2a", 0, 0.5541, 1.004], ["Nb", "2a", 0, 0.7688, 0.4921], ["Te", "2a", 0, 0.0654, 0.3979], ["Te", "2a", 0, 0.1744, 0.849], ["Te", "2a", 0, 0.3515, 0.1077], ["Te", "2a", 0, 0.3896, 0.6468], ["Te", "2a", 0, 0.5665, 0.3913], ["Te", "2a", 0, 0.6933, 0.8551], ["Te", "2a", 0, 0.8481, 0.0941], ["Te", "2a", 0, 0.9116, 0.6378]], "relaxed_in": "r²SCAN+rVV10", "starting_structure": "a guess, made by putting other elements into another crystal's structure, and relaxing or resizing it with learned potentials"}, "values": {"filled_shells": {"Rh 4d": {"electrons_per_atom": 8.3, "centre_eV": -3.35, "lower_mark_eV": -5.3, "upper_mark_eV": -1.6}, "Nb 4d": {"electrons_per_atom": 4.3, "centre_eV": -2.81, "lower_mark_eV": null, "upper_mark_eV": -0.8}, "Te 5s": {"electrons_per_atom": 1.8, "centre_eV": -11.66, "lower_mark_eV": -12.7, "upper_mark_eV": -7.6}, "Te 5p": {"electrons_per_atom": 4.1, "centre_eV": -3.33, "lower_mark_eV": -5.6, "upper_mark_eV": -1.2}}, "states_at_the_fermi_level_per_eV_per_atom": 0.14, "mean_states_per_eV_per_atom_in_ranges_from_the_fermi_level": {"−1.5 to 0 eV": 0.47, "−0.3 to 0 eV": 0.21, "0 to 0.3 eV": 0.2, "0 to 1.5 eV": 0.67}, "shares_at_the_fermi_level_percent": {"Nb 4d": 47, "Te 5p": 43, "Rh 4d": 5, "Te 5s": 2, "the rest": 3}, "states_at_the_fermi_level_per_eV_per_atom_of_its_element": {"Rh 4d": 0.04, "Nb 4d": 0.4, "Te 5s": 0.004, "Te 5p": 0.092}}, "ground_state": {"method": "r²SCAN+rVV10", "program": "our DFT code", "energy_above_hull_meV_per_atom": 0, "magnetic_order": "none"}, "notes_on_the_results": {"notes": ["Part of Nb 4d lies far down, among the s bands, which pull its lower mark down to −7.2 eV, so that isn't given as a value.", "Within 1.5 eV of the Fermi level the density of states, per eV and atom and averaged over about 0.1 eV, is highest (1.22) at the upper end of that range. Within 1.5 eV of the Fermi level it is lowest (0.14) at the Fermi level."]}, "run_times": {"this_property": ["Our DFT code, r²SCAN+rVV10 single point with density of states (24 atoms, 90 k-points, 510-point k-mesh for the density of states): 9.3 min on 16 vCPUs (Intel Xeon)."]}}